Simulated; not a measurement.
{"series": "Clusters of 2 atoms on Si(110), with one H on each top Si atom", "what_changes": "the metal", "about": "These values are gathered from the members' own records, and the series may have further members that aren't given here. A pair of members is compared in the methods that have both. The methods disagree on it if two put it in opposite orders, each by more than any stated margin, and it's otherwise too close to tell if one is within that margin. Signs are counted likewise. A percentage is null where the mean size is within the margin. Agreement between methods doesn't show that they're right.", "quantities": [{"quantity": "binding per atom, against lone adatoms, in eV", "methods_and_checks": ["Slab DFT in our DFT code, on the lowest flat and heaped clusters that a search with learned potentials and DFT found. Each semilocal method relaxed those, and any hybrid's or VASP's values are single points. A positive binding is a gain. One that breaks or much stretches a bond of the slab counts as reacted, and is used only where no other was found, or where most clusters react. A cluster is heaped if an atom sits on top of others, or stands over 1.2 Å above one and clearly further from the slab, so an upright one counts. Any other is called flat, and can be tilted, puckered or even three-dimensional. Either may be a saddle. This method missed our own marks against measurements. In r²SCAN+rVV10, dimers' binding on metals had a median error of 47% (0.09 eV; always guessing the measured median gives 34%), too strong in 6 of 14, with the right sign in 10 of 11 changes over 0.1 eV. Lone atoms' binding, nearly all on metals, had a median error of 26% (0.53 eV; always guessing the measured median gives 15%), too strong in 21 of 26, with the right sign in 48 of 62 changes over 0.1 eV. Whether the flat cluster of six is the lower gave the observed wetting in 50 of 59 pairs, and wrongly said 'wets' in 9 and 'does not wet' in 0, while guessing that metals alone are wetted gets 50. No nitride, silica or passivated face was among these. The search can miss a form's lowest cluster, and the slab, its mesh or a sheet's cell can be too small. A search of twice the effort from another seed, on 25 random pairs whose surface mostly stays intact, ended over 0.1 eV lower for 8 of 129 structures and as much higher for 1 (by at most 1.2 eV, or 11% of that one's binding against free atoms). It found 6 forms that the first hadn't, and missed 3. With a denser mesh (and a metal one layer thicker) or a wider sheet, the binding per atom of 12 clusters of four against free atoms moved by at most 0.09 eV (2%). Heaped less flat moved by at most 0.11 eV (10% of its mean size), but for one case whose new search missed the lowest heap, by 2.0 eV."], "members": [{"member": "Co", "note": "The cluster that the energies use lies wholly beneath the slab's top layer, so they say nothing of how the metal binds to this surface or wets it. The surface reacts, and a lower structure may well have been missed.", "r²SCAN+rVV10": 0.15, "PBEsol": 0.29, "rev-vdW-DF2": 0.27, "HSE06+D3(BJ)": 0.1}, {"member": "Cu", "note": "A reacted structure lies 1.4 eV lower in r²SCAN+rVV10. Its own record lists doubts.", "r²SCAN+rVV10": 0.26, "PBEsol": 0.07, "rev-vdW-DF2": 0.43, "HSE06+D3(BJ)": 0.34}, {"member": "Rh", "note": "The cluster that the energies use lies wholly beneath the slab's top layer, so they say nothing of how the metal binds to this surface or wets it. The surface reacts, and a lower structure may well have been missed.", "r²SCAN+rVV10": 0.29, "PBEsol": 0.3, "rev-vdW-DF2": 0.29, "HSE06+D3(BJ)": 0.28}], "agreement": {"margin": 0.04, "all methods": {"on_each_member's_sign": {"agree": 3, "disagree": 0}, "on_each_pair's_order": {"agree": 0, "disagree": 2, "too_close_to_tell": 1}}, "PBEsol against r²SCAN+rVV10": {"on_each_member's_sign": {"agree": 3, "disagree": 0}, "on_each_pair's_order": {"agree": 0, "disagree": 1, "too_close_to_tell": 2}, "mean_difference": -0.0133, "mean_absolute_difference_as_percent_of_the_mean_size": 48.6, "mean_absolute_difference_in_changes_between_members_as_percent_of_their_mean_size": 235.7}, "rev-vdW-DF2 against r²SCAN+rVV10": {"on_each_member's_sign": {"agree": 3, "disagree": 0}, "on_each_pair's_order": {"agree": 1, "disagree": 0, "too_close_to_tell": 2}, "mean_difference": 0.0967, "mean_absolute_difference_as_percent_of_the_mean_size": 41.4, "mean_absolute_difference_in_changes_between_members_as_percent_of_their_mean_size": 121.4}, "HSE06+D3(BJ) against r²SCAN+rVV10": {"on_each_member's_sign": {"agree": 3, "disagree": 0}, "on_each_pair's_order": {"agree": 2, "disagree": 0, "too_close_to_tell": 1}, "mean_difference": 0.00667, "mean_absolute_difference_as_percent_of_the_mean_size": 20.0, "mean_absolute_difference_in_changes_between_members_as_percent_of_their_mean_size": 92.9}}}, {"quantity": "energy per atom over the bulk metal, in eV", "methods_and_checks": ["Slab DFT in our DFT code, on the lowest flat and heaped clusters that a search with learned potentials and DFT found. Each semilocal method relaxed those, and any hybrid's or VASP's values are single points. A positive binding is a gain. One that breaks or much stretches a bond of the slab counts as reacted, and is used only where no other was found, or where most clusters react. A cluster is heaped if an atom sits on top of others, or stands over 1.2 Å above one and clearly further from the slab, so an upright one counts. Any other is called flat, and can be tilted, puckered or even three-dimensional. Either may be a saddle. This method missed our own marks against measurements. In r²SCAN+rVV10, dimers' binding on metals had a median error of 47% (0.09 eV; always guessing the measured median gives 34%), too strong in 6 of 14, with the right sign in 10 of 11 changes over 0.1 eV. Lone atoms' binding, nearly all on metals, had a median error of 26% (0.53 eV; always guessing the measured median gives 15%), too strong in 21 of 26, with the right sign in 48 of 62 changes over 0.1 eV. Whether the flat cluster of six is the lower gave the observed wetting in 50 of 59 pairs, and wrongly said 'wets' in 9 and 'does not wet' in 0, while guessing that metals alone are wetted gets 50. No nitride, silica or passivated face was among these. The search can miss a form's lowest cluster, and the slab, its mesh or a sheet's cell can be too small. A search of twice the effort from another seed, on 25 random pairs whose surface mostly stays intact, ended over 0.1 eV lower for 8 of 129 structures and as much higher for 1 (by at most 1.2 eV, or 11% of that one's binding against free atoms). It found 6 forms that the first hadn't, and missed 3. With a denser mesh (and a metal one layer thicker) or a wider sheet, the binding per atom of 12 clusters of four against free atoms moved by at most 0.09 eV (2%). Heaped less flat moved by at most 0.11 eV (10% of its mean size), but for one case whose new search missed the lowest heap, by 2.0 eV."], "members": [{"member": "Co", "note": "The cluster that the energies use lies wholly beneath the slab's top layer, so they say nothing of how the metal binds to this surface or wets it. The surface reacts, and a lower structure may well have been missed.", "r²SCAN+rVV10": 1.44, "PBEsol": 0.94, "rev-vdW-DF2": 1.32}, {"member": "Cu", "note": "A reacted structure lies 1.4 eV lower in r²SCAN+rVV10. Its own record lists doubts.", "r²SCAN+rVV10": 2.09, "PBEsol": 1.87, "rev-vdW-DF2": 1.83}, {"member": "Ir", "note": "The surface reacts, and a lower structure may well have been missed.", "r²SCAN+rVV10": 1.29, "PBEsol": 0.9, "rev-vdW-DF2": 1.33}, {"member": "Mo", "note": "The surface reacts, and a lower structure may well have been missed.", "r²SCAN+rVV10": 2.7, "PBEsol": 2.36, "rev-vdW-DF2": 2.66}, {"member": "Rh", "note": "The cluster that the energies use lies wholly beneath the slab's top layer, so they say nothing of how the metal binds to this surface or wets it. The surface reacts, and a lower structure may well have been missed.", "r²SCAN+rVV10": 0.87, "PBEsol": 0.54, "rev-vdW-DF2": 1.01}, {"member": "Ru", "note": "The surface reacts, and a lower structure may well have been missed.", "r²SCAN+rVV10": 1.63, "PBEsol": 1.18, "rev-vdW-DF2": 1.7}, {"member": "W", "note": "The surface reacts, and a lower structure may well have been missed.", "r²SCAN+rVV10": 3.23, "PBEsol": 2.65, "rev-vdW-DF2": 3.09}], "agreement": {"margin": 0.04, "all methods": {"on_each_member's_sign": {"agree": 7, "disagree": 0}, "on_each_pair's_order": {"agree": 20, "disagree": 0, "too_close_to_tell": 1}}, "PBEsol against r²SCAN+rVV10": {"on_each_member's_sign": {"agree": 7, "disagree": 0}, "on_each_pair's_order": {"agree": 20, "disagree": 0, "too_close_to_tell": 1}, "mean_difference": -0.401, "mean_absolute_difference_as_percent_of_the_mean_size": 21.2, "mean_absolute_difference_in_changes_between_members_as_percent_of_their_mean_size": 14.5}, "rev-vdW-DF2 against r²SCAN+rVV10": {"on_each_member's_sign": {"agree": 7, "disagree": 0}, "on_each_pair's_order": {"agree": 20, "disagree": 0, "too_close_to_tell": 1}, "mean_difference": -0.0443, "mean_absolute_difference_as_percent_of_the_mean_size": 6.1, "mean_absolute_difference_in_changes_between_members_as_percent_of_their_mean_size": 16.9}}}]}